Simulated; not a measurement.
{"property": "local vibrational modes of a defect", "host": "wurtzite AlN", "formula": "AlN", "defect": "O on a site of N paired with Zr on a site of Al", "symbol": "O_N–Zr_Al", "charge": "-2", "space_group_of_the_host": "P6_3mc", "series": ["Local modes of O on a site of N paired with another defect, in wurtzite AlN", "Local modes of O_N–Zr_Al in wurtzite AlN, by charge", "Local modes of O_N–Zr_Al(-2) across hosts"], "method": "Every value is calculated by DFT, and not measured, in the plane-wave PAW program VASP 6.6.1, and is in the meta-GGA r²SCAN unless it's under another method's name. The cell has 72 sites, on the lattice of r²SCAN in our DFT code, with one mean-value k-point, a cutoff of 500 eV and the PAW files Al, N_GW_new, O_GW_new and Zr_sv_GW. Its charge has a uniform background, and its forces no correction for that. Each run began with a rough one in PBEsol, from neutral atoms, whose mismatch in charge can set off a BRMIX warning there. The form and spin that it starts from were the lowest at this charge in HSE06, in a search of many sites, shapes and spins in our DFT code, on an earlier build, in which this charge is stable for some Fermi levels. That leaves out states whose carrier spreads into the host's bands. Such a search misses a lower form in about 4% of cases. r²SCAN relaxed that start, and moved the light atom (O#1) by ±0.02 Å along three axes. The other force constants began as the perfect supercell's in r²SCAN, with guessed springs for new bonds. Those that a local mode needs were then calculated, by further moves along it, until at least 95% of it lay along calculated moves. That analysis is by our own code. To compare methods, the screened hybrid HSE06 and the GGAs PBEsol and RPBE were each set to relax the defect in that cell, and to move one light atom there along its stiffest axis. All keep that one lattice. Each method's own would change its values. There is no dispersion term, spin–orbit coupling, temperature or zero-point expansion of the lattice.", "lab_check": "For modes of heavier atoms, r²SCAN passed a check against 45 measured lines in semiconductors, with none in an oxide. It found no mode for one. Its harmonic values of the rest were 2.0% off on average and 9% at worst, and its changes between defects in one host were 8% off, with the right sign in 269 of the 270 that were over 3%. HSE06 was about 2% off, and PBEsol and RPBE 3 to 4% too low. Over both H and heavier atoms, 45 isotope shifts were 4.6% off. Most of the measured lines were read in abstracts, reviews and tables, and no mode in a gap of the host's bands was among them.", "known_error": "In 95 defects in oxides, nitrides and other crystals with wide gaps, a cell of about twice this size changed local modes by 0.5% on average and 2.6% at most, but for one that relaxed otherwise. A 2×2×2 k-mesh changed those of about 120 defects by 0.2% on average and 3% at most. Harder PAW files at 950 eV changed 115 defects' modes by 0.5% on average and 7% at most. Moving every atom changed three defects' by at most 0.2%. A mode near a band's edge can count as local in one cell and not in another, and one can be missed if it's weakly localised, above all in a gap, or if it lies mostly on a displaced neighbour. Under 1,000 cm⁻¹ HSE06's values, which come from its forces, are now and then rough. ", "definitions": "A local mode here lies outside the perfect crystal's phonon bands (over 1% above their top, or in a gap and 2.5% clear of them), and has at least 30% of its kinetic energy on the light atoms and their neighbours. The defect's other atoms may have modes of their own, which are given apart, and only where they were calculated and lie over 2% above the bands. The point group is that of the atoms within about 3 Å of the defect, to 0.05 Å. Modes that it makes degenerate are given as one, at their mean, since the cell's shape and its k-points can split them, and can lower the point group too. Wavenumbers are harmonic unless they're called anharmonic, and are for each element's commonest isotope. Whether a mode shows in infrared absorption or Raman scattering isn't calculated. A light atom's force constants and own wavenumbers are with every other atom held, along its three principal axes, and aren't lines of a spectrum. Its quartiles are those of the wavenumbers among which its kinetic energy along that axis is shared once all atoms move. Inside the host's bands these are rough, since they rest mostly on the perfect crystal's force constants, and are no sharp lines. A small v is a vacancy.", "structure_in_r²SCAN": {"shape": "One O lies between the sites, with 3 Al at 1.79 to 1.99 Å, 1 Zr at 2.10 Å and 1 N at 2.30 Å. One Zr lies 0.30 Å from a 4-fold site of Al, with 1 O at 2.10 Å and 4 N at 2.12 to 2.92 Å. A 4-fold site of N is empty, 1.50 Å from the O and 1.63 Å from the Zr. Those two atoms are 2.10 Å apart.", "point_group": "C1", "atoms_Å": {"O#1": "0.000 0.000 0.000", "Al#2": "0.317 -1.288 -1.198", "Al#3": "-1.192 -0.284 1.383", "Al#4": "-1.148 1.278 -1.004", "Zr#5": "1.697 -0.477 1.139"}, "largest_force_left_eV/Å": 0.003}, "electrons_in_r²SCAN": {"net_spin_μB": 0, "least_gap_within_one_spin_at_the_k_point_eV": 1.17, "energies_of_other_net_spins_above_it_unrelaxed_eV": {"2 μB": 0.57}}, "top_of_the_host's_phonon_bands_in_r²SCAN": "898 cm⁻¹, from the force constants of a perfect cell of 160 sites. Those lack the long-range field of the longest longitudinal optical waves, which may lie higher, or in a gap. Without that field a gap among the optical bands can also close, and a mode in it then isn't listed.", "local_modes": "In r²SCAN none was found about O#1, whose motion is shared among the host's own modes, or only weakly localised.", "light_atoms_in_r²SCAN": [{"atom": "O#1", "neighbours_Å": {"Al#2": 1.787, "Al#3": 1.848, "Al#4": 1.99, "Zr#5": 2.099}, "principal_axes": [{"axis": "0.54 -0.66 -0.52", "force_constant_eV/Å²": 27.5, "own_wavenumber_cm⁻¹": 684, "quartiles_cm⁻¹": [560, 640, 830]}, {"axis": "0.63 -0.10 0.77", "force_constant_eV/Å²": 21.8, "own_wavenumber_cm⁻¹": 608, "quartiles_cm⁻¹": [530, 530, 700]}, {"axis": "0.56 0.75 -0.36", "force_constant_eV/Å²": 9.38, "own_wavenumber_cm⁻¹": 399, "quartiles_cm⁻¹": [230, 350, 450]}]}], "own_wavenumber_of_O#1_along_its_stiffest_axis": {"by_method_cm⁻¹": {"r²SCAN": 684, "HSE06": 675, "PBEsol": 652, "RPBE": 656}, "methods'_range_as_%_of_their_mean": 4.7}, "bonds_by_method_Å": {"mean from O#1 to Al#2 and Al#3": {"r²SCAN": 1.818, "HSE06": 1.821, "PBEsol": 1.833, "RPBE": 1.835}}, "host_crystal": {"primitive_cell_Å": ["3.1071 0.0000 0.0000", "-1.5536 2.6908 0.0000", "0.0000 0.0000 4.9789"], "supercell_matrices": {"72 sites": [[-3, -1, -1], [3, 1, -1], [0, -3, 1]]}}, "run_times": ["r²SCAN relaxation, force constants and local modes, in VASP, in the small cell (72 atoms): 940 s on 16 vCPUs (AMD EPYC).", "HSE06 relaxation and displacements, in VASP, in the small cell (72 atoms): 959 s on 16 vCPUs (AMD EPYC).", "PBEsol relaxation and displacements, in VASP, in the small cell (72 atoms): 246 s on 16 vCPUs (Intel Xeon).", "RPBE relaxation and displacements, in VASP, in the small cell (72 atoms): 260 s on 16 vCPUs (AMD EPYC).", "r²SCAN single point at another spin, in VASP, in the small cell (72 atoms): 138 s on 16 vCPUs (AMD EPYC)."]}